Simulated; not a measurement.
{"material": "Pnnm In₄Te₃(010) on C2/c Li₃TaO₄(001)", "family": "junctions of semiconductors and insulators", "design": {"substrate": "Li3TaO4", "film": "In4Te3", "fit": 1}, "method": "One abrupt interface between two stoichiometric slabs in vacuum, at 0 K, with the film strained to the substrate. Indices are on the axes of each space group's standard setting. Each crystal was relaxed beforehand in r²SCAN+rVV10 in VASP. The learned potential PET-MAD ranked its faces and endings, and with D3 chose the arrangement, and but for magnetic metals and some other magnets set the film's thinning and inner displacements and each slab's far face, which DFT holds as they are. r²SCAN+rVV10 in our DFT code (PAW, 480 eV, dipole correction) relaxed up to 6 Å on each side of the interface, and the same atoms of each slab alone, for up to three pairs of endings. The values are those of the pair with the highest work of separation less the cost of its two cuts, which is the potential's less what the bare slabs gain in DFT. Band edges are those of the unstrained bulk crystals in HSE06, plus any spin–orbit shift from r²SCAN in VASP, lined up by the atoms' potentials in each slab's middle, and followed to the interface along any field there.", "check_against_measurements": {"summary": "The valence offsets were compared with published measurements on 103 pairs, whatever face was measured, and the conduction offsets on 40, many of them derived from measured gaps. They were 0.91 and 0.93 eV off (root mean square). Half of the valence offsets were within 0.38 eV, but 19 missed by over 1 eV, and the worst by 3.9 eV. Sorted afterwards, those with a face that is said to be made neutral by a partly filled plane, or with a warning of a field, did no better than predicting no change, and those with a gap of over 6 eV were about 1.2 eV off. The work and the dipole are unchecked. About a fifth of the library was added after this comparison: most of its magnets, ordered alloys and semimetals, every crystal of over 24 atoms, and those with Pr, Nd or a noble gas.", "properties": {"valence offset": {"bar": "missed, with a mean error in a change of 0.92 eV, against a bar of 0.35 and 1.76 for predicting no change", "least_change_taken_as_resolved": "0.95 eV"}, "conduction offset": {"bar": "missed, with a mean error in a change of 0.70 eV, against a bar of 0.35 and 1.42 for predicting no change", "least_change_taken_as_resolved": "0.95 eV"}}}, "warnings": ["Only those faces of Li₃TaO₄ that have small cells were tried, so it may have one of lower energy.", "Only those faces of In₄Te₃ that have small cells were tried, so it may have one of lower energy.", "Nothing tests how far the two crystals would react in time, or whether this interface could be grown. Other faces, endings or oxygen contents can give very different values."], "caution": "Some of these results are doubtful; see the notes after them.", "substrate": {"formula": "Li3TaO4", "space_group": "C2/c", "lattice_lengths_A": [8.431, 8.459, 9.246], "face": "(001)", "cells_in_the_ending": 1, "outer_planes_before_relaxing": "Li₃TaO₄, Li₃TaO₄ at 2.2 Å", "on_the_relaxed_bare_face": "each element's outermost atom lies at a depth of 0.0 Å for O, 0.2 Å for Li and 0.5 Å for Ta", "hse06_gap_eV": 6.16, "r2scan_rvv10_gap_without_spin_orbit_coupling_eV": 5.12, "spin_orbit_coupling_included": true, "bare_ionisation_energy_eV": 7.65, "bare_electron_affinity_eV": 1.5}, "film": {"formula": "In4Te3", "space_group": "Pnnm", "lattice_lengths_A": [12.834, 15.778, 4.45], "face": "(010)", "cells_in_the_ending": 1, "outer_planes_before_relaxing": "InTe, In at 1.8 Å, Te at 2.7 Å", "on_the_relaxed_bare_face": "each element's outermost atom lies at a depth of 0.0 Å for Te and 0.3 Å for In", "note": "The lattice lengths are the unstrained crystal's, and the bare levels the strained film's.", "hse06_gap_eV": 0.47, "r2scan_rvv10_gap_without_spin_orbit_coupling_eV": 0.36, "spin_orbit_coupling_included": true, "bare_ionisation_energy_eV": 4.51, "bare_electron_affinity_eV": 4.04}, "fit": "2 cells of In₄Te₃(010) on 3 of Li₃TaO₄(001), with [001] along [010], in 107.0 Å² and 324 atoms; the film is strained by −1.5% and −5.0% in the plane and +4.0% along its normal", "values": {"valence_offset_eV": 4.37, "conduction_offset_eV": -1.32, "work_of_separation_J_per_m2": 0.29, "shortest_distance_across_A": 2.23, "interface_dipole_eV": 1.23, "alignment": "straddling (type I), with the lower conduction edge in In₄Te₃ and the higher valence edge in In₄Te₃"}, "standard_errors": {}, "definitions": {"valence_offset_eV": "The film's valence edge less the substrate's.", "conduction_offset_eV": "The film's conduction edge less the substrate's.", "work_of_separation_J_per_m2": "The energy to part the interface into two relaxed slabs, with the film still strained.", "shortest_distance_across_A": "The shortest distance between an atom of the substrate and one of the film.", "interface_dipole_eV": "How far joining raises the film's levels against the substrate's, from where a common vacuum level puts them."}, "search": ["the learned potential PET-MAD, with D3's dispersion, relaxed 64 placings of 2 pairs of endings, and has a work of separation of 0.36 J/m² for this one", "Li₃TaO₄ ends, before relaxing and in one cell of its face, in Li₃TaO₄, Li₃TaO₄ at 2.2 Å", "In₄Te₃ ends, before relaxing and in one cell of its face, in InTe, In at 1.8 Å, Te at 2.7 Å"], "other_endings": ["in the same DFT with Li₃TaO₄ ending in Li₃TaO₄, Li₃TaO₄ at 2.1 Å, which ranks 0.05 J/m² behind: valence offset +3.61 eV, conduction offset −2.08 eV, dipole +0.44 eV and work of separation 0.24 J/m², with a bare ionisation energy of 7.68 eV for Li₃TaO₄ and In–O nearest across (its joined cell's furthest atom, of In, moved 0.73 Å)"], "bonding": "shortest distance across 2.23 Å (In–O, the film's atom first); contacts within 1.17 times their covalent radii and 0.7 Å of both atoms' shortest: In–O 0.9 per nm² at 2.23 Å, Te–Li 0.9 per nm² at 3.04 Å, Te–Ta 0.9 per nm² at 3.07 Å", "structure": {"cell_A": [[-5.991, 5.971, 0.0], [-5.932, -11.943, 0.0], [0.0, 0.0, 64.0]], "symbols": "Li O O Li Ta O Li O O Li O Ta Li O O Li Li O O Li Ta O Li O O Li O Ta Li O O Li Li O O Li Ta O Li O O Li O Ta Li O O Li Li O O Li Ta O Li O O Li O Ta Li O O Li Li O O Li Ta O Li O O Li O Ta Li O O Li Li O O Li Ta O Li O O Li O Ta Li O O Li Li O O Li Ta O Li O O Li O Ta Li O O Li Li O O Li Ta O Li O O Li O Ta Li O O Li Li O O Li Ta O Li O O Li O Ta Li O O Li Li O O Li Ta O Li O O Li O Ta Li O O Li Li O O Li Ta O Li O O Li O Ta Li O O Li Li O O Li Ta O Li O O Li O Ta Li O O Li Li O O Li Ta O Li O O Li O Ta Li O O Li Li O O Li Ta O Li O O Li O Ta Li O O Li Li O O Li Ta O Li O O Li O Ta Li O O Li Te In In Te In In Te Te In In Te Te In In In In Te Te In In Te Te In In Te Te In In In In Te Te In In Te Te In In Te In In Te Te In In Te In In Te Te In In Te Te In In In In Te Te In In Te Te In In Te Te In In In In Te Te In In Te Te In In Te In In Te", "substrate_atoms": 240, "positions_from_the_learned_potential_A": [[-5.06, -3.9, 7.79], [-3.44, -5.0, 7.63], [-6.92, 3.64, 7.59], [-5.62, -0.86, 7.87], [-2.01, -3.83, 8.06], [-6.67, 0.81, 8.0], [-2.3, -0.76, 7.84], [-3.63, -2.31, 8.07], [-2.24, -3.65, 9.94], [-3.81, -5.23, 9.91], [-5.2, -0.83, 9.93], [-3.94, -2.21, 9.97], [-6.42, 0.72, 10.01], [-5.11, -3.68, 10.07], [-2.32, -0.83, 10.1], [-6.75, 3.75, 10.16], [-2.25, -3.71, 12.01], [-3.61, -2.15, 11.97], [-6.78, 0.67, 12.01], [-5.19, -3.97, 12.06], [-2.24, -0.54, 12.07], [-3.64, -5.27, 12.12], [-5.23, -0.65, 12.17], [-6.8, 3.83, 12.16], [-2.15, -0.84, 14.03], [-3.72, -2.32, 14.04], [-5.28, -3.67, 14.07], [-6.73, 3.53, 14.12], [-3.72, -4.97, 14.13], [-2.16, -3.67, 14.17], [-5.31, -0.83, 14.22], [-6.71, 0.73, 14.22], [-2.22, -0.75, 16.08], [-6.64, 3.83, 16.08], [-3.77, -5.29, 16.13], [-2.48, -3.72, 16.18], [-5.02, -0.74, 16.18], [-3.78, -2.16, 16.23], [-5.12, -3.73, 16.26], [-6.62, 0.67, 16.27], [-5.32, -0.66, 18.14], [-6.82, 3.74, 18.15], [-2.17, -3.8, 18.19], [-6.92, 0.75, 18.23], [-3.47, -2.25, 18.24], [-2.18, -0.68, 18.29], [-5.29, -3.82, 18.33], [-3.73, -5.22, 18.34], [-5.23, -0.73, 20.2], [-6.63, 0.83, 20.2], [-3.79, -2.29, 20.24], [-2.23, -1.0, 20.29], [-5.21, -3.53, 20.3], [-6.66, 3.68, 20.35], [-2.23, -3.64, 20.38], [-3.79, -5.12, 20.39], [-5.14, -3.84, 22.26], [-6.72, 0.62, 22.21], [-2.3, -0.68, 22.3], [-3.72, -5.43, 22.34], [-6.72, 3.98, 22.33], [-5.15, -0.68, 22.4], [-2.32, -3.82, 22.43], [-3.7, -2.25, 22.38], [-5.19, -3.73, 24.31], [-3.62, -5.1, 24.3], [-6.77, 3.65, 24.34], [-5.48, -0.71, 24.38], [-1.98, -3.79, 24.39], [-6.73, 0.8, 24.45], [-2.1, -0.81, 24.33], [-3.63, -2.26, 24.44], [-2.3, -3.68, 26.31], [-3.67, -5.15, 26.41], [-5.17, -0.79, 26.41], [-3.83, -2.11, 26.31], [-6.72, 0.5, 26.52], [-5.01, -3.58, 26.61], [-2.35, -0.98, 26.75], [-6.79, 3.66, 26.61], [-5.08, 2.08, 7.79], [-3.46, 0.97, 7.63], [-6.88, -8.31, 7.59], [-5.64, 5.12, 7.87], [-7.96, -9.8, 8.06], [-6.63, -11.13, 8.0], [-8.25, -6.73, 7.84], [-9.58, -8.28, 8.07], [-8.19, -9.62, 9.94], [-3.83, 0.74, 9.91], [-5.22, 5.15, 9.93], [-3.96, 3.76, 9.97], [-6.38, -11.23, 10.01], [-5.13, 2.29, 10.07], [-8.28, -6.8, 10.1], [-6.71, -8.19, 10.16], [-2.27, 2.26, 12.01], [-9.56, -8.12, 11.97], [-0.8, 0.67, 12.01], [-5.21, 2.0, 12.06], [-8.19, -6.51, 12.07], [-3.66, 0.7, 12.12], [-11.18, -6.62, 12.17], [-6.76, -8.11, 12.16], [-8.11, -6.82, 14.03], [-3.74, 3.65, 14.04], [-5.3, 2.3, 14.07], [-6.69, -8.41, 14.12], [-3.74, 1.01, 14.13], [-8.11, -9.64, 14.17], [-5.33, 5.15, 14.22], [-0.74, 0.73, 14.22], [-8.17, -6.72, 16.08], [-6.61, -8.11, 16.08], [-3.79, 0.68, 16.13], [-2.5, 2.25, 16.18], [-10.97, -6.72, 16.18], [-9.73, -8.14, 16.23], [-5.14, 2.24, 16.26], [-6.58, -11.27, 16.27], [-5.34, 5.31, 18.14], [-6.78, -8.2, 18.15], [-2.19, 2.17, 18.19], [-0.95, 0.75, 18.23], [-9.42, -8.22, 18.24], [-8.13, -6.65, 18.29], [-5.31, 2.15, 18.33], [-3.75, 0.76, 18.34], [-11.18, -6.7, 20.2], [-6.59, -11.11, 20.2], [-3.81, 3.68, 20.24], [-8.18, -6.97, 20.29], [-5.23, 2.44, 20.3], [-6.62, -8.26, 20.35], [-8.18, -9.61, 20.38], [-3.81, 0.85, 20.39], [-5.14, 2.15, 22.26], [-0.75, 0.66, 22.22], [-8.26, -6.66, 22.32], [-3.73, 0.56, 22.34], [-6.7, -7.99, 22.35], [-11.1, -6.65, 22.41], [-2.34, 2.16, 22.47], [-9.64, -8.23, 22.39], [-5.21, 2.23, 24.26], [-3.67, 0.86, 24.31], [-6.77, -8.29, 24.42], [-5.48, 5.23, 24.41], [-7.96, -9.77, 24.47], [-0.79, 0.78, 24.52], [-8.06, -6.77, 24.29], [-9.58, -8.23, 24.56], [-2.41, 2.2, 26.35], [-3.89, 0.79, 26.47], [-11.12, -6.77, 26.45], [-3.92, 3.77, 26.44], [-0.94, 0.31, 26.53], [-5.12, 2.39, 26.82], [-8.4, -7.25, 27.32], [-6.68, -8.19, 26.66], [-5.04, -9.87, 7.79], [-9.41, -5.0, 7.63], [-6.9, -2.34, 7.59], [-5.6, -6.83, 7.87], [-7.98, -3.83, 8.06], [-6.65, -5.16, 8.0], [-8.27, -0.76, 7.84], [-9.6, -2.31, 8.07], [-8.21, -3.65, 9.94], [-9.78, -5.23, 9.91], [-5.18, -6.8, 9.93], [-9.91, -2.21, 9.97], [-6.4, -5.26, 10.01], [-5.09, -9.65, 10.07], [-8.3, -0.83, 10.1], [-6.73, -2.22, 10.16], [-8.22, -3.71, 12.01], [-9.58, -2.15, 11.97], [-6.76, -5.3, 12.01], [-5.17, -9.94, 12.06], [-8.21, -0.54, 12.07], [-9.61, -5.27, 12.12], [-5.21, -6.62, 12.17], [-6.78, -2.14, 12.16], [-8.12, -0.84, 14.03], [-9.69, -2.32, 14.04], [-5.26, -9.65, 14.07], [-6.71, -2.44, 14.12], [-9.69, -4.97, 14.13], [-8.13, -3.67, 14.17], [-5.29, -6.8, 14.22], [-6.69, -5.24, 14.22], [-8.19, -0.75, 16.08], [-6.62, -2.14, 16.08], [-9.74, -5.29, 16.13], [-8.45, -3.72, 16.18], [-5.0, -6.72, 16.18], [-9.75, -2.16, 16.23], [-5.1, -9.71, 16.26], [-6.6, -5.3, 16.27], [-5.3, -6.64, 18.14], [-6.8, -2.23, 18.15], [-8.14, -3.8, 18.19], [-6.9, -5.22, 18.23], [-9.44, -2.25, 18.24], [-8.15, -0.68, 18.29], [-5.27, -9.8, 18.33], [-9.7, -5.22, 18.34], [-5.21, -6.7, 20.2], [-6.61, -5.14, 20.2], [-9.76, -2.29, 20.24], [-8.2, -1.0, 20.29], [-5.19, -9.5, 20.3], [-6.64, -2.29, 20.35], [-8.2, -3.64, 20.38], [-9.76, -5.12, 20.39], [-5.12, -9.8, 22.27], [-6.69, -5.31, 22.23], [-8.29, -0.7, 22.31], [-9.69, -5.41, 22.34], [-6.73, -2.03, 22.36], [-5.14, -6.66, 22.43], [-8.31, -3.82, 22.49], [-9.66, -2.25, 22.41], [-5.19, -9.61, 24.26], [-9.64, -5.12, 24.33], [-6.78, -2.35, 24.37], [-5.45, -6.71, 24.44], [-8.0, -3.79, 24.49], [-6.77, -5.2, 24.55], [-8.09, -0.78, 24.45], [-9.66, -2.31, 24.56], [-8.32, -3.67, 26.4], [-10.16, -5.05, 26.23], [-5.09, -6.69, 26.45], [-9.75, -2.03, 26.47], [-6.2, -5.09, 26.55], [-5.06, -9.43, 26.87], [-8.25, -0.84, 26.52], [-6.68, -2.16, 26.51], [-6.4, 4.11, 56.41], [-2.61, -4.07, 56.06], [-4.88, 2.64, 54.57], [-6.85, 0.65, 53.61], [-3.91, 3.58, 52.14], [-2.34, -3.8, 51.57], [-6.39, -4.9, 51.74], [-6.41, 4.07, 50.71], [-8.2, -6.7, 50.58], [-7.04, -2.56, 50.18], [-9.87, -5.38, 48.63], [-6.81, 0.67, 48.26], [-4.57, 2.89, 48.23], [-7.94, -3.42, 47.7], [-2.34, -3.84, 46.38], [-8.7, -7.16, 45.86], [-6.46, -4.94, 45.82], [-6.4, 4.09, 45.45], [-3.42, -4.89, 44.04], [-5.04, 2.47, 43.5], [-9.86, -5.39, 43.36], [-6.9, 0.59, 42.51], [-8.01, -3.51, 42.37], [-9.37, -7.89, 41.84], [-6.37, -4.86, 40.42], [-6.49, 4.02, 40.04], [-2.74, -4.17, 40.02], [-8.3, -6.83, 39.49], [-4.97, 2.56, 38.17], [-7.54, -3.08, 37.63], [-9.78, -5.3, 37.62], [-6.9, 0.6, 37.24], [-4.0, 3.47, 35.71], [-2.23, -3.7, 35.29], [-6.4, -4.91, 35.18], [-6.4, 4.07, 34.18], [-8.28, -6.82, 34.18], [-6.89, -2.37, 33.83], [-9.81, -5.37, 32.25], [-7.85, -3.4, 31.45], [-8.82, -5.73, 28.84], [-6.14, -4.67, 29.6], [-3.4, 1.12, 56.41], [-5.6, -1.08, 56.06], [-1.88, -0.35, 54.57], [-3.86, -2.33, 53.61], [-0.91, 0.59, 52.14], [-5.34, -0.82, 51.57], [-9.39, -1.91, 51.74], [-3.41, 1.09, 50.71], [-5.2, -9.68, 50.58], [-4.04, -5.54, 50.18], [-6.87, -8.36, 48.63], [-3.81, -2.32, 48.26], [-1.58, -0.09, 48.23], [-4.94, -6.4, 47.7], [-5.34, -0.86, 46.38], [-5.7, -10.14, 45.86], [-9.46, -1.96, 45.82], [-3.4, 1.1, 45.45], [-6.42, -1.91, 44.04], [-2.05, -0.52, 43.5], [-6.87, -8.37, 43.36], [-3.9, -2.4, 42.51], [-5.01, -6.49, 42.37], [-6.37, -10.88, 41.84], [-9.37, -1.88, 40.42], [-3.49, 1.04, 40.04], [-5.73, -1.18, 40.02], [-5.3, -9.81, 39.49], [-1.98, -0.43, 38.17], [-4.55, -6.06, 37.63], [-6.78, -8.29, 37.62], [-3.91, -2.39, 37.24], [-1.01, 0.49, 35.71], [-5.21, -0.7, 35.31], [-9.42, -1.93, 35.18], [-3.4, 1.09, 34.17], [-5.33, -9.79, 34.14], [-3.89, -5.4, 33.77], [-6.91, -8.38, 32.19], [-4.96, -6.45, 31.42], [-5.42, -10.0, 29.15], [-9.21, -1.75, 29.59]], "relaxed_positions_A": [[-5.06, -3.9, 7.79], [-3.44, -5.0, 7.63], [-6.92, 3.64, 7.59], [-5.62, -0.86, 7.87], [-2.01, -3.83, 8.06], [-6.67, 0.81, 8.0], [-2.3, -0.76, 7.84], [-3.63, -2.31, 8.07], [-2.24, -3.65, 9.94], [-3.81, -5.23, 9.91], [-5.2, -0.83, 9.93], [-3.94, -2.21, 9.97], [-6.42, 0.72, 10.01], [-5.11, -3.68, 10.07], [-2.32, -0.83, 10.1], [-6.75, 3.75, 10.16], [-2.25, -3.71, 12.01], [-3.61, -2.15, 11.97], [-6.78, 0.67, 12.01], [-5.19, -3.97, 12.06], [-2.24, -0.54, 12.07], [-3.64, -5.27, 12.12], [-5.23, -0.65, 12.17], [-6.8, 3.83, 12.16], [-2.15, -0.84, 14.03], [-3.72, -2.32, 14.04], [-5.28, -3.67, 14.07], [-6.73, 3.53, 14.12], [-3.72, -4.97, 14.13], [-2.16, -3.67, 14.17], [-5.31, -0.83, 14.22], [-6.71, 0.73, 14.22], [-2.22, -0.75, 16.08], [-6.64, 3.83, 16.08], [-3.77, -5.29, 16.13], [-2.48, -3.72, 16.18], [-5.02, -0.74, 16.18], [-3.78, -2.16, 16.23], [-5.12, -3.73, 16.26], [-6.62, 0.67, 16.27], [-5.32, -0.66, 18.14], [-6.82, 3.74, 18.15], [-2.17, -3.8, 18.19], [-6.92, 0.75, 18.23], [-3.47, -2.25, 18.24], [-2.18, -0.68, 18.29], [-5.29, -3.82, 18.33], [-3.73, -5.22, 18.34], [-5.23, -0.73, 20.2], [-6.63, 0.83, 20.2], [-3.79, -2.29, 20.24], [-2.23, -1.0, 20.29], [-5.21, -3.53, 20.3], [-6.66, 3.68, 20.35], [-2.23, -3.64, 20.38], [-3.79, -5.12, 20.39], [-5.14, -3.83, 22.25], [-6.71, 0.63, 22.23], [-2.3, -0.69, 22.3], [-3.72, -5.43, 22.35], [-6.72, 3.98, 22.34], [-5.15, -0.68, 22.39], [-2.32, -3.82, 22.43], [-3.7, -2.25, 22.4], [-5.19, -3.74, 24.35], [-3.62, -5.1, 24.3], [-6.76, 3.65, 24.33], [-5.48, -0.72, 24.39], [-1.97, -3.78, 24.4], [-6.73, 0.8, 24.44], [-2.1, -0.8, 24.39], [-3.62, -2.25, 24.44], [-2.3, -3.67, 26.31], [-3.66, -5.15, 26.45], [-5.16, -0.79, 26.42], [-3.82, -2.11, 26.31], [-6.72, 0.49, 26.54], [-5.01, -3.58, 26.58], [-2.34, -0.97, 26.7], [-6.78, 3.67, 26.66], [-5.08, 2.08, 7.79], [-3.46, 0.97, 7.63], [-6.88, -8.31, 7.59], [-5.64, 5.12, 7.87], [-7.96, -9.8, 8.06], [-6.63, -11.13, 8.0], [-8.25, -6.73, 7.84], [-9.58, -8.28, 8.07], [-8.19, -9.62, 9.94], [-3.83, 0.74, 9.91], [-5.22, 5.15, 9.93], [-3.96, 3.76, 9.97], [-6.38, -11.23, 10.01], [-5.13, 2.29, 10.07], [-8.28, -6.8, 10.1], [-6.71, -8.19, 10.16], [-2.27, 2.26, 12.01], [-9.56, -8.12, 11.97], [-0.8, 0.67, 12.01], [-5.21, 2.0, 12.06], [-8.19, -6.51, 12.07], [-3.66, 0.7, 12.12], [-11.18, -6.62, 12.17], [-6.76, -8.11, 12.16], [-8.11, -6.82, 14.03], [-3.74, 3.65, 14.04], [-5.3, 2.3, 14.07], [-6.69, -8.41, 14.12], [-3.74, 1.01, 14.13], [-8.11, -9.64, 14.17], [-5.33, 5.15, 14.22], [-0.74, 0.73, 14.22], [-8.17, -6.72, 16.08], [-6.61, -8.11, 16.08], [-3.79, 0.68, 16.13], [-2.5, 2.25, 16.18], [-10.97, -6.72, 16.18], [-9.73, -8.14, 16.23], [-5.14, 2.24, 16.26], [-6.58, -11.27, 16.27], [-5.34, 5.31, 18.14], [-6.78, -8.2, 18.15], [-2.19, 2.17, 18.19], [-0.95, 0.75, 18.23], [-9.42, -8.22, 18.24], [-8.13, -6.65, 18.29], [-5.31, 2.15, 18.33], [-3.75, 0.76, 18.34], [-11.18, -6.7, 20.2], [-6.59, -11.11, 20.2], [-3.81, 3.68, 20.24], [-8.18, -6.97, 20.29], [-5.23, 2.44, 20.3], [-6.62, -8.26, 20.35], [-8.18, -9.61, 20.38], [-3.81, 0.85, 20.39], [-5.15, 2.15, 22.25], [-0.74, 0.66, 22.26], [-8.27, -6.66, 22.32], [-3.73, 0.55, 22.35], [-6.69, -7.99, 22.36], [-11.1, -6.65, 22.41], [-2.34, 2.16, 22.47], [-9.65, -8.22, 22.41], [-5.2, 2.23, 24.27], [-3.67, 0.86, 24.3], [-6.77, -8.28, 24.41], [-5.48, 5.23, 24.42], [-7.95, -9.76, 24.47], [-0.79, 0.78, 24.49], [-8.05, -6.76, 24.31], [-9.57, -8.24, 24.55], [-2.4, 2.19, 26.35], [-3.87, 0.78, 26.52], [-11.12, -6.78, 26.44], [-3.92, 3.77, 26.45], [-0.93, 0.36, 26.58], [-5.11, 2.38, 26.82], [-8.42, -7.27, 27.34], [-6.7, -8.22, 26.73], [-5.04, -9.87, 7.79], [-9.41, -5.0, 7.63], [-6.9, -2.34, 7.59], [-5.6, -6.83, 7.87], [-7.98, -3.83, 8.06], [-6.65, -5.16, 8.0], [-8.27, -0.76, 7.84], [-9.6, -2.31, 8.07], [-8.21, -3.65, 9.94], [-9.78, -5.23, 9.91], [-5.18, -6.8, 9.93], [-9.91, -2.21, 9.97], [-6.4, -5.26, 10.01], [-5.09, -9.65, 10.07], [-8.3, -0.83, 10.1], [-6.73, -2.22, 10.16], [-8.22, -3.71, 12.01], [-9.58, -2.15, 11.97], [-6.76, -5.3, 12.01], [-5.17, -9.94, 12.06], [-8.21, -0.54, 12.07], [-9.61, -5.27, 12.12], [-5.21, -6.62, 12.17], [-6.78, -2.14, 12.16], [-8.12, -0.84, 14.03], [-9.69, -2.32, 14.04], [-5.26, -9.65, 14.07], [-6.71, -2.44, 14.12], [-9.69, -4.97, 14.13], [-8.13, -3.67, 14.17], [-5.29, -6.8, 14.22], [-6.69, -5.24, 14.22], [-8.19, -0.75, 16.08], [-6.62, -2.14, 16.08], [-9.74, -5.29, 16.13], [-8.45, -3.72, 16.18], [-5.0, -6.72, 16.18], [-9.75, -2.16, 16.23], [-5.1, -9.71, 16.26], [-6.6, -5.3, 16.27], [-5.3, -6.64, 18.14], [-6.8, -2.23, 18.15], [-8.14, -3.8, 18.19], [-6.9, -5.22, 18.23], [-9.44, -2.25, 18.24], [-8.15, -0.68, 18.29], [-5.27, -9.8, 18.33], [-9.7, -5.22, 18.34], [-5.21, -6.7, 20.2], [-6.61, -5.14, 20.2], [-9.76, -2.29, 20.24], [-8.2, -1.0, 20.29], [-5.19, -9.5, 20.3], [-6.64, -2.29, 20.35], [-8.2, -3.64, 20.38], [-9.76, -5.12, 20.39], [-5.12, -9.79, 22.26], [-6.7, -5.3, 22.27], [-8.29, -0.7, 22.31], [-9.69, -5.4, 22.36], [-6.73, -2.04, 22.37], [-5.14, -6.65, 22.43], [-8.31, -3.82, 22.49], [-9.67, -2.26, 22.45], [-5.17, -9.6, 24.37], [-9.63, -5.14, 24.34], [-6.77, -2.34, 24.37], [-5.45, -6.71, 24.47], [-8.0, -3.77, 24.5], [-6.77, -5.19, 24.53], [-8.12, -0.79, 24.48], [-9.63, -2.32, 24.56], [-8.29, -3.66, 26.41], [-10.11, -5.07, 26.3], [-5.08, -6.69, 26.47], [-9.76, -2.04, 26.51], [-6.21, -5.09, 26.6], [-5.07, -9.45, 26.75], [-8.25, -0.83, 26.51], [-6.69, -2.17, 26.57], [-6.4, 4.11, 56.42], [-2.61, -4.07, 56.07], [-4.88, 2.64, 54.58], [-6.86, 0.65, 53.62], [-3.91, 3.58, 52.15], [-2.35, -3.8, 51.58], [-6.39, -4.89, 51.75], [-6.41, 4.07, 50.72], [-8.2, -6.7, 50.59], [-7.04, -2.56, 50.2], [-9.87, -5.38, 48.64], [-6.81, 0.67, 48.27], [-4.58, 2.89, 48.24], [-7.94, -3.42, 47.71], [-2.34, -3.84, 46.39], [-8.7, -7.16, 45.87], [-6.46, -4.94, 45.83], [-6.4, 4.09, 45.46], [-3.42, -4.89, 44.05], [-5.05, 2.47, 43.51], [-9.87, -5.39, 43.37], [-6.9, 0.59, 42.52], [-8.01, -3.51, 42.38], [-9.37, -7.89, 41.85], [-6.37, -4.86, 40.43], [-6.49, 4.02, 40.05], [-2.74, -4.17, 40.03], [-8.3, -6.83, 39.51], [-4.98, 2.56, 38.18], [-7.55, -3.08, 37.65], [-9.78, -5.3, 37.63], [-6.9, 0.6, 37.25], [-4.1, 3.42, 35.67], [-2.26, -3.74, 35.32], [-6.45, -4.97, 35.14], [-6.49, 4.01, 34.11], [-8.34, -6.88, 34.16], [-6.94, -2.38, 33.88], [-9.85, -5.41, 32.19], [-7.86, -3.44, 31.5], [-8.81, -5.72, 28.89], [-6.13, -4.67, 29.61], [-3.4, 1.12, 56.42], [-5.6, -1.08, 56.07], [-1.88, -0.35, 54.58], [-3.86, -2.33, 53.62], [-0.92, 0.59, 52.15], [-5.34, -0.82, 51.58], [-9.39, -1.91, 51.75], [-3.41, 1.09, 50.72], [-5.21, -9.68, 50.59], [-4.05, -5.54, 50.2], [-6.88, -8.36, 48.64], [-3.82, -2.32, 48.27], [-1.58, -0.09, 48.24], [-4.94, -6.4, 47.71], [-5.34, -0.86, 46.39], [-5.71, -10.14, 45.87], [-9.46, -1.96, 45.83], [-3.41, 1.1, 45.46], [-6.42, -1.91, 44.05], [-2.05, -0.52, 43.51], [-6.87, -8.37, 43.37], [-3.91, -2.4, 42.52], [-5.02, -6.49, 42.38], [-6.38, -10.88, 41.85], [-9.37, -1.88, 40.43], [-3.5, 1.04, 40.05], [-5.73, -1.18, 40.03], [-5.31, -9.81, 39.51], [-1.98, -0.43, 38.18], [-4.55, -6.06, 37.65], [-6.78, -8.29, 37.63], [-3.91, -2.39, 37.25], [-1.09, 0.44, 35.66], [-5.24, -0.72, 35.35], [-9.5, -2.0, 35.18], [-3.49, 1.03, 34.11], [-5.4, -9.84, 34.1], [-3.9, -5.45, 33.8], [-6.96, -8.41, 32.13], [-4.98, -6.49, 31.44], [-5.48, -10.14, 29.21], [-9.35, -1.93, 29.54]], "largest_force_eV_per_A": 0.058}, "notes_on_the_results": {"warnings": ["The joined cell has rearranged, moving an atom of In in In₄Te₃ by 1.5 Å, and another search could end elsewhere.", "The crystals have begun to react or mix, and the values include that. These atoms have lost at least half of their shortest bonds to their own crystal, and are bonded to the other: 1 O of Li₃TaO₄ (from Li to In)."]}, "run_times": ["structure search with the learned potential PET-MAD and D3 (324 atoms): 1,466 s on 16 vCPUs (AMD EPYC).", "r²SCAN+rVV10 potentials and edges of a bulk crystal in our DFT code, 2 runs (28 to 32 atoms): 22 to 25 s each on 16 vCPUs (AMD EPYC, Intel Xeon).", "HSE06 band edges of a bulk crystal in our DFT code, 2 runs (28 to 32 atoms): 13 to 15 s each on 60 vCPUs (AMD EPYC).", "r²SCAN+rVV10 relaxation of a slab in our DFT code, 5 runs (84 to 324 atoms): 182 to 2,370 s each on 16 vCPUs (Intel Xeon).", "r²SCAN+rVV10 single point of a slab in our DFT code, 2 runs (324 atoms): 687 to 915 s each on 60 vCPUs (Intel Xeon).", "r²SCAN+rVV10 single point of a slab in our DFT code, 3 runs (84 to 240 atoms): 145 to 186 s each on 16 vCPUs (Intel Xeon)."]}